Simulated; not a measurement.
{"material": "P6₃/mmc Hf(0001) on F-43m InAs(111)A", "family": "metals on semiconductors and insulators", "design": {"substrate": "InAs", "film": "Hf", "fit": 1}, "method": "One abrupt interface between two stoichiometric slabs in vacuum, at 0 K, with the film strained to the substrate. Indices are on the axes of each space group's standard setting. Each crystal was relaxed beforehand in r²SCAN+rVV10 in VASP. The learned potential PET-MAD ranked its faces and endings, and with D3 chose the arrangement, and but for magnetic metals and some other magnets set the film's thinning and inner displacements and each slab's far face, which DFT holds as they are. r²SCAN+rVV10 in our DFT code (PAW, 480 eV, dipole correction) relaxed up to 6 Å on each side of the interface, and the same atoms of each slab alone, for up to three pairs of endings. The values are those of the pair with the highest work of separation less the cost of its two cuts, which is the potential's. A further search with PET-MAD and D3 then tried InAs(111)A with a further neutral ending. Its best pair of endings was relaxed in the same way, with its next if that was within 0.5 J/m², unless the potential put them over 1.5 J/m² behind the first search's best. They're ranked against single points of the first search's leading pair on that build, whose relaxed bare film they use where they share it. In that ranking the cuts' costs are from the bare slabs' DFT energies. Any lead of under 0.4 J/m² then counts as a tie, as does one against a further pair that rests on the cost of a slab whose two faces are unlike. Band edges are those of the unstrained bulk crystals in HSE06, plus any spin–orbit shift, lined up by the atoms' potentials in each slab's middle, and followed to the interface along any field there. The spin–orbit shifts of InAs are HSE06's own, on that build. They're how far the whole zone's edges move, against the mean potential, when the coupling is turned on.", "check_against_measurements": {"summary": "The barriers were compared with published measurements on 249 pairs, whatever face was measured and with a pair's two barriers related by its measured gap, and were 0.45 eV off for electrons and 0.53 for holes (root mean square), with the largest misses on wide gaps. Their differences between two substrates under one metal beat predicting none, though for electrons only narrowly without the gaps of over 5 eV, but those between two metals on one substrate didn't: they were 0.44 eV off against 0.38, though 70% of those measured at 0.2 eV or more had the right sign. The works were compared with those of 62 pairs, mostly from liquid drops on ceramics or glass and then raised by 28% (the median by which the solid metals' calculated surface energies exceed their liquids' measured surface tensions), and were 0.76 J/m² too high on average, most of all on nitrides, SiC and diamond, and their differences were worse than predicting none (1.04 against 0.54 J/m²). The dipole is unchecked. Where two metals' barriers were calculated to differ by 0.65 eV or more, the measured difference was typically a third of that, so a ranking of metals is the calculation's, and may not hold in real contacts. The 25 electron barriers that were calculated at 0.6 eV or less, with 1.5 eV or more for holes, were 0.5 eV too low on average. About a fifth of the library was added after this comparison: most of its magnets, ordered alloys and semimetals, every crystal of over 24 atoms, and those with Pr, Nd or a noble gas. Eleven electron barriers with those metals, seven of them Cr's, were then 0.77 eV off, or 0.43 without Cr on BN, which was 2.2 eV too low. Three more were stopped unfinished.", "properties": {"electron barrier": {"bar": "missed, with an error in a change of substrate of 0.63 eV, against a bar of 0.40 and 1.31 for predicting no change", "least_change_taken_as_resolved": "0.65 eV"}, "hole barrier": {"bar": "missed, with an error in a change of substrate of 0.80 eV, against a bar of 0.40 and 1.71 for predicting no change", "least_change_taken_as_resolved": "0.8 eV"}}, "failed": {"a barrier's change between two metals on one substrate": "an error of 0.44 eV, against a bar of 0.40 and 0.38 for predicting no change", "work of separation": "an error in a change of 1.04 J/m², against a bar of 0.45 and 0.54 for predicting no change"}}, "known_limit": "Against measurements of liquid metals on crystals with a gap, this method's works of separation did worse than predicting no change. They are those of ideal, clean faces, and can be many times the measured ones, above all on diamond, SiC and nitrides. Our DFT code often warns that a k-mesh, which is shifted off Γ, lacks the crystal's symmetry. For 107 bulk crystals with that warning, the HSE06 gaps were within 0.1 eV of VASP's. Its effect on the slabs is untested.", "warnings": ["Nothing tests how far the two crystals would react in time, or whether this interface could be grown. Other faces, endings or oxygen contents can give very different values."], "caution": "Some of these results are doubtful; see the notes after them.", "substrate": {"formula": "InAs", "space_group": "F-43m", "lattice_lengths_A": [6.088, 6.088, 6.088], "face": "(111)A", "cells_in_the_ending": 4, "outer_planes_before_relaxing": "In₃, As₄ at 0.9 Å", "on_the_relaxed_bare_face": "each element's outermost atom lies at a depth of 0.0 Å for In and 0.1 Å for As", "hse06_gap_eV": 0.27, "r2scan_rvv10_gap_without_spin_orbit_coupling_eV": 0.12, "spin_orbit_coupling_included": true, "bare_ionisation_energy_eV": 4.47, "bare_electron_affinity_eV": 4.2}, "film": {"formula": "Hf", "space_group": "P6_3/mmc", "lattice_lengths_A": [3.183, 3.183, 5.022], "face": "(0001)", "cells_in_the_ending": 1, "outer_planes_before_relaxing": "Hf, Hf at 2.5 Å", "note": "The lattice lengths are the unstrained crystal's, and the bare levels the strained film's.", "bare_work_function_eV": 4.52}, "fit": "7 cells of Hf(0001) on 4 of InAs(111)A, with [1-540] along [10-1], in 64.2 Å² and 91 atoms; the film is strained by +2.2% and +2.2% in the plane and −0.8% along its normal", "values": {"electron_barrier_eV": 0.14, "hole_barrier_eV": 0.13, "work_of_separation_J_per_m2": 2.73, "shortest_distance_across_A": 2.6, "interface_dipole_eV": 0.18}, "standard_errors": {"electron_barrier_eV": 0.2, "hole_barrier_eV": 0.2, "interface_dipole_eV": 0.2}, "definitions": {"electron_barrier_eV": "The substrate's conduction edge less the Fermi level.", "hole_barrier_eV": "The Fermi level less the substrate's valence edge.", "work_of_separation_J_per_m2": "The energy to part the interface into two relaxed slabs, with the film still strained.", "shortest_distance_across_A": "The shortest distance between an atom of the substrate and one of the film.", "interface_dipole_eV": "How far joining raises the film's levels against the substrate's, from where a common vacuum level puts them.", "standard_errors": "Rough allowances for tied endings, a field in a slab, charge in r²SCAN's bands or a semimetal's gap on the k-mesh. They aren't statistical, and leave out the method's own error."}, "search": ["the learned potential PET-MAD, with D3's dispersion, relaxed 32 placings in its first search and 32 more in its further one, and has a work of separation of 2.88 J/m² for the reported placing", "InAs(111)A is made neutral by a partly filled outer plane, and ends, before relaxing and in 4 cells of its face, in In₃, As₄ at 0.9 Å", "Hf ends, before relaxing and in one cell of its face, in Hf, Hf at 2.5 Å"], "other_endings": ["in the same functional, on the earlier build, with InAs ending in As, In₄ at 2.6 Å, which ranks 0.63 J/m² behind: electron barrier 0.01 eV, hole barrier 0.27 eV, dipole −0.42 eV and work of separation 2.24 J/m², with a bare ionisation energy of 5.21 eV for InAs and Hf–As nearest across (its joined cell's furthest atom, of As, moved 2.75 Å; less sure, for charge in r²SCAN's own bands, a rearranged joined cell and a rearranged bare slab)"], "bonding": "shortest distance across 2.60 Å (Hf–As, the film's atom first); contacts within 1.17 times their covalent radii and 0.7 Å of both atoms' shortest: Hf–As 18.7 per nm² at 2.60–3.06 Å, Hf–In 12.5 per nm² at 3.04–3.28 Å", "structure": {"cell_A": [[8.609, 0.0, 0.0], [-4.305, 7.456, 0.0], [0.0, 0.0, 48.0]], "symbols": "In As As As As In In In In As As As As In In In In As As As As In In In In As As As As In In In In As As As As In In In In As As As As In In In In As As As As In In In Hf Hf Hf Hf Hf Hf Hf Hf Hf Hf Hf Hf Hf Hf Hf Hf Hf Hf Hf Hf Hf Hf Hf Hf Hf Hf Hf Hf Hf Hf Hf Hf Hf Hf Hf", "substrate_atoms": 56, "positions_from_the_learned_potential_A": [[0.0, 7.45, 6.51], [2.04, 6.27, 8.02], [4.3, 2.35, 8.02], [-2.03, 6.27, 8.02], [-0.0, 2.48, 7.55], [0.0, 0.14, 8.72], [-2.02, 3.65, 8.72], [0.01, 7.45, 9.36], [2.02, 3.65, 8.72], [4.31, 7.45, 11.42], [6.46, 3.73, 11.42], [4.3, 0.0, 11.85], [2.16, 3.73, 11.42], [2.15, 1.24, 12.38], [-0.0, 4.97, 12.38], [6.46, 1.24, 12.38], [4.3, 4.97, 12.38], [2.15, 1.24, 15.02], [-0.0, 4.97, 15.02], [6.46, 1.24, 15.02], [4.3, 4.97, 15.02], [4.3, 2.49, 15.89], [2.15, 6.21, 15.89], [0.0, 2.49, 15.89], [-2.15, 6.21, 15.89], [4.3, 2.49, 18.53], [2.15, 6.21, 18.53], [0.0, 2.49, 18.53], [-2.15, 6.21, 18.53], [-2.15, 3.73, 19.41], [4.3, 7.46, 19.41], [2.15, 3.73, 19.41], [-0.0, 7.46, 19.41], [-2.15, 3.73, 22.04], [4.3, 7.46, 22.04], [2.15, 3.73, 22.04], [-0.0, 7.46, 22.04], [0.0, 4.97, 22.92], [2.15, 1.24, 22.92], [4.3, 4.97, 22.92], [6.46, 1.24, 22.92], [0.03, 4.9, 25.51], [2.19, 1.13, 25.61], [4.22, 5.06, 25.5], [6.51, 1.39, 25.61], [2.07, 6.32, 26.37], [4.27, 2.57, 26.38], [-2.14, 6.06, 26.44], [0.15, 2.49, 26.62], [4.12, 6.32, 29.71], [6.34, 1.61, 29.72], [3.28, 0.35, 29.61], [0.8, 2.87, 29.38], [-1.96, 5.18, 29.13], [1.35, 6.37, 29.06], [3.74, 3.16, 29.06], [2.0, 4.01, 41.49], [2.62, 2.24, 39.1], [2.0, 4.02, 36.55], [2.56, 2.25, 33.96], [2.03, 4.15, 31.42], [-0.46, 6.14, 41.49], [0.16, 4.37, 39.1], [-0.46, 6.15, 36.55], [0.16, 4.36, 34.01], [-0.43, 6.16, 31.65], [-1.07, 2.95, 41.49], [-0.46, 1.17, 39.1], [-1.07, 2.95, 36.55], [-0.42, 1.2, 34.01], [-1.05, 3.05, 31.47], [1.39, 0.82, 41.49], [-2.3, 6.5, 39.1], [1.39, 0.82, 36.55], [-2.33, 6.57, 34.0], [1.27, 0.81, 31.25], [5.08, 5.08, 41.49], [5.69, 3.3, 39.1], [5.08, 5.08, 36.55], [5.75, 3.25, 34.07], [5.06, 4.94, 31.72], [4.46, 1.88, 41.49], [5.08, 0.11, 39.1], [4.46, 1.89, 36.55], [5.07, 0.1, 34.11], [4.45, 1.83, 31.68], [2.62, 7.21, 41.49], [3.23, 5.43, 39.1], [2.62, 7.21, 36.55], [3.21, 5.39, 34.07], [2.6, 7.23, 31.71]], "relaxed_positions_A": [[0.0, 7.45, 6.51], [2.04, 6.27, 8.02], [4.3, 2.35, 8.02], [-2.03, 6.27, 8.02], [-0.0, 2.48, 7.55], [0.0, 0.14, 8.72], [-2.02, 3.65, 8.72], [0.01, 7.45, 9.36], [2.02, 3.65, 8.72], [4.31, 7.45, 11.42], [6.46, 3.73, 11.42], [4.3, 0.0, 11.85], [2.16, 3.73, 11.42], [2.15, 1.24, 12.38], [0.0, 4.97, 12.38], [6.46, 1.24, 12.38], [4.3, 4.97, 12.38], [2.15, 1.24, 15.02], [0.0, 4.97, 15.02], [6.46, 1.24, 15.02], [4.3, 4.97, 15.02], [4.3, 2.49, 15.89], [2.15, 6.21, 15.89], [0.0, 2.49, 15.89], [-2.15, 6.21, 15.89], [4.3, 2.49, 18.53], [2.15, 6.21, 18.53], [0.0, 2.49, 18.53], [-2.15, 6.21, 18.53], [-2.15, 3.73, 19.41], [4.3, 7.46, 19.41], [2.15, 3.73, 19.41], [0.0, 7.46, 19.41], [-2.15, 3.73, 22.04], [4.3, 7.46, 22.04], [2.15, 3.73, 22.04], [0.0, 7.46, 22.04], [0.0, 4.97, 22.92], [2.15, 1.24, 22.92], [4.3, 4.97, 22.92], [6.46, 1.24, 22.92], [0.03, 4.92, 25.51], [2.21, 1.13, 25.61], [4.22, 5.06, 25.51], [6.51, 1.39, 25.62], [2.07, 6.32, 26.39], [4.28, 2.59, 26.41], [-2.15, 6.05, 26.48], [0.17, 2.5, 26.58], [4.14, 6.29, 29.75], [6.33, 1.62, 29.75], [3.24, 0.29, 29.64], [0.76, 3.07, 29.35], [-1.93, 5.05, 29.13], [1.37, 6.34, 29.08], [3.74, 3.12, 29.08], [2.0, 3.99, 41.48], [2.61, 2.22, 39.09], [2.0, 4.0, 36.55], [2.53, 2.23, 33.97], [2.05, 4.16, 31.44], [-0.46, 6.12, 41.48], [0.16, 4.35, 39.09], [-0.46, 6.13, 36.55], [0.16, 4.33, 34.03], [-0.45, 6.17, 31.71], [-1.08, 2.93, 41.48], [-0.46, 1.15, 39.09], [-1.07, 2.93, 36.55], [-0.41, 1.2, 34.03], [-1.02, 3.04, 31.54], [1.38, 0.8, 41.48], [-2.3, 6.48, 39.09], [1.39, 0.8, 36.55], [-2.33, 6.57, 34.02], [1.25, 0.79, 31.33], [5.07, 5.06, 41.48], [5.69, 3.28, 39.09], [5.08, 5.06, 36.55], [5.77, 3.21, 34.11], [5.09, 4.92, 31.77], [4.46, 1.86, 41.48], [5.07, 0.09, 39.09], [4.46, 1.87, 36.55], [5.06, 0.09, 34.15], [4.45, 1.82, 31.74], [2.61, 7.19, 41.48], [3.23, 5.41, 39.09], [2.62, 7.19, 36.55], [3.19, 5.33, 34.1], [2.57, 7.22, 31.78]], "largest_force_eV_per_A": 0.028}, "notes_on_the_results": {"warnings": ["InAs's bare levels, and so the dipole, are those of its partly filled plane, and may be far from a real surface's. So may the line-up, where the crystals hardly bond.", "The Fermi level has reached r²SCAN's own conduction band, whose carriers hold it back, so the barriers are less sure. The edges are read just behind the relaxed atoms.", "The joined cell has rearranged, moving an atom of As in InAs by 2.3 Å, and another search could end elsewhere.", "The crystals have begun to react or mix, and the values include that. These atoms have lost at least half of their shortest bonds to their own crystal, and are bonded to the other: 1 As of InAs (from In to Hf).", "The comparison with measurements was made on an earlier build than this pair's runs, and wasn't repeated on theirs.", "The comparison with measurements had no search of the whole zone, and took every spin–orbit shift from r²SCAN, so it doesn't test how the edges of InAs are found here."]}, "run_times": ["structure search with the learned potential PET-MAD and D3 (91 atoms): 175 s on 16 vCPUs (AMD EPYC).", "r²SCAN+rVV10 potentials and edges of a bulk crystal in our DFT code (2 atoms): 4 s on 16 vCPUs (AMD EPYC).", "HSE06 band edges of a bulk crystal in our DFT code (2 atoms): 6 s on 16 vCPUs (AMD EPYC).", "r²SCAN+rVV10 relaxation of a slab in our DFT code, 3 runs (35 to 91 atoms): 53 to 254 s each on 16 vCPUs (AMD EPYC, Intel Xeon).", "r²SCAN+rVV10 single point of a slab in our DFT code, 3 runs (35 to 91 atoms): 58 to 314 s each on 16 vCPUs (AMD EPYC).", "structure search with the learned potential PET-MAD and D3 (91 atoms): 234 s on 16 vCPUs (Intel Xeon).", "r²SCAN+rVV10 single point of a slab in our DFT code, 2 runs (91 atoms): 378 to 608 s each on 16 vCPUs (Intel Xeon).", "r²SCAN+rVV10 single point of a slab in our DFT code, 3 runs (35 to 56 atoms): 61 to 79 s each on 8 vCPUs (AMD EPYC).", "potentials and band edges of a bulk crystal in our DFT code, in r²SCAN+rVV10 (2 atoms): 5 s on 16 vCPUs (Intel Xeon).", "r²SCAN+rVV10 relaxation of a slab in our DFT code (91 atoms): 116 s on 16 vCPUs (Intel Xeon).", "r²SCAN+rVV10 relaxation of a slab in our DFT code (56 atoms): 52 s on 8 vCPUs (AMD EPYC).", "energies of bare slabs, with their faces cut and relaxed, in the learned potential PET-MAD with D3 (56 atoms): 59 s on 4 vCPUs (AMD EPYC).", "HSE06 band edges of InAs, at listed points and over the zone, in our DFT code (2 atoms): 9 s on 16 vCPUs (AMD EPYC).", "HSE06 band edges of InAs over the zone, without and with spin–orbit coupling, each started from r²SCAN, in our DFT code (2 atoms): 99 s on 16 vCPUs (Intel Xeon)."]}